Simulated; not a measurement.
{"series": "Adsorption of CFx on hydroxylated anatase TiO₂(001), with 4.7 terminal OH per nm²", "what_changes": "the number of F", "about": "These values are gathered from the members' own records, and the series may have further members that aren't given here. A pair of members is compared in the methods that have both. The methods disagree on it if two put it in opposite orders, each by more than any stated margin, and it's otherwise too close to tell if one is within that margin. Signs are counted likewise. A percentage is null where the mean size is within the margin. Agreement between methods doesn't show that they're right.", "quantities": [{"quantity": "adsorption energy, in eV", "methods_and_checks": ["Plane-wave PAW DFT, with one adsorbate in a periodic slab's cell. A learned potential proposed the poses, r²SCAN+rVV10 relaxed the best, and the other functionals took its lowest structure, which they relaxed again on metals and left as it was elsewhere, so another form may be lower in them. Each value is for the lowest structure found in which the adsorbate stays whole, counted from the clean slab and the free adsorbate, and is negative for binding. A member that reacted in every start, or in effect in its lowest structure, is missing. Reactions weren't searched for and no barrier was calculated, so a member with no remark on a lower product may be only metastable too. Members can also differ in their cell, as each one's coverage shows, and unlike surfaces in their slab's thickness and in how fully they're ended."], "members": [{"member": "CF", "note": "0.8 per nm²; C bonded to the surface's O at 1.22 Å, with 1 Ti–O and 1 O–H bonds of the slab opened; this state may have a partly filled band, so its energy may depend more than usual on the coverage; the search also met a lower product of a reaction, at -4.34 eV in r²SCAN+rVV10; that product may have a partly filled band, so its energy may depend more than usual on the coverage; its class is unchecked against measurements; its own record has a doubt", "r²SCAN+rVV10": -3.22, "rev-vdW-DF2": -3.26, "RPBE-D3": -3.05, "HSE06-D3": -3.0}, {"member": "CF2", "note": "0.8 per nm²; C bonded to the surface's O at 1.36 Å, with 2 O–H bonds of the slab opened; this state may have a partly filled band, so its energy may depend more than usual on the coverage; its class is unchecked against measurements; its own record has a doubt", "r²SCAN+rVV10": -1.55, "rev-vdW-DF2": -1.47, "RPBE-D3": -1.08, "HSE06-D3": -0.98}, {"member": "CF3", "note": "0.8 per nm²; C bonded to the surface's O at 1.31 Å, hydrogen-bonded, with 1 O–H bond of the slab opened; this state may have a partly filled band, so its energy may depend more than usual on the coverage; the search also met a lower product of a reaction, at -2.27 eV in r²SCAN+rVV10; that product may have a partly filled band, so its energy may depend more than usual on the coverage; its class is unchecked against measurements; its own record has a doubt", "r²SCAN+rVV10": -2.07, "rev-vdW-DF2": -2.07, "RPBE-D3": -1.79, "HSE06-D3": -1.9}, {"member": "CF4", "note": "0.8 per nm²; no bond to the surface; its class is unchecked against measurements", "r²SCAN+rVV10": -0.28, "rev-vdW-DF2": -0.18, "RPBE-D3": -0.17, "HSE06-D3": -0.21, "ωB97M-V": -0.26}], "agreement": {"margin": 0.05, "all methods": {"on_each_member's_sign": {"agree": 4, "disagree": 0}, "on_each_pair's_order": {"agree": 6, "disagree": 0}}, "rev-vdW-DF2 against r²SCAN+rVV10": {"on_each_member's_sign": {"agree": 4, "disagree": 0}, "on_each_pair's_order": {"agree": 6, "disagree": 0}, "mean_difference": 0.035, "mean_absolute_difference_as_percent_of_the_mean_size": 3.1, "mean_absolute_difference_in_changes_between_members_as_percent_of_their_mean_size": 5.4}, "RPBE-D3 against r²SCAN+rVV10": {"on_each_member's_sign": {"agree": 4, "disagree": 0}, "on_each_pair's_order": {"agree": 6, "disagree": 0}, "mean_difference": 0.258, "mean_absolute_difference_as_percent_of_the_mean_size": 14.5, "mean_absolute_difference_in_changes_between_members_as_percent_of_their_mean_size": 12.7}, "HSE06-D3 against r²SCAN+rVV10": {"on_each_member's_sign": {"agree": 4, "disagree": 0}, "on_each_pair's_order": {"agree": 6, "disagree": 0}, "mean_difference": 0.258, "mean_absolute_difference_as_percent_of_the_mean_size": 14.5, "mean_absolute_difference_in_changes_between_members_as_percent_of_their_mean_size": 16.6}}}]}